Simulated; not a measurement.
{"formula": "Cs2GeW3O12", "space_group": "C2", "property": "Bader charges", "method": {"name": "r²SCAN, with Bader's analysis of the density", "program": "our DFT code", "known_error": "In our tests on over 100 crystals, our DFT code's and VASP's mean charges of an element differed by 0.01 e in the median, and by about 0.3 e at most, in perchlorates, where our DFT code's match a calculation with all the electrons."}, "notes": ["Sites are numbered by element in the order of the structure's list, and are given only where an element's atoms differ by 0.05 e or more.", "A Bader charge is not an oxidation state: in a salt it's usually smaller, and in an alloy it also counts how the atoms share the space.", "Our own script averages the atoms' charges, and gives any maximum of the density on a bond between two like atoms of a non-metal or metalloid to those atoms.", "The values leave out spin–orbit coupling.", "The remaining notes are on the crystal's structure and ground state.", "In a wide-gap oxide of Ti, V, Nb, Ta, Mo or W, the gap in r²SCAN is typically 0 to 15% below the measured edge of absorption, by our tests."], "values": {"mean_charges_e": {"Cs": 0.92, "Ge": 2.63, "W": 3.14, "O": -1.16}, "charges_of_unlike_sites_e": {"O1": -1.18, "O2": -1.17, "O3": -1.19, "O4": -1.14, "O5": -1.14, "O6": -1.13}, "mean_basin_volumes_Å3": {"Cs": 34.5, "Ge": 5.9, "W": 8.8, "O": 13.6}}, "structure": {"cell": {"a": 12.093, "b": 7.357, "c": 7.081, "beta": 122.8}, "sites": [["Cs", "4c", 0.1296, 0, 0.373], ["Ge", "2a", 0, 0.4742, 0], ["W", "2b", 0, 0.5122, 0.5], ["W", "4c", 0.2481, 0.2563, 0.9802], ["O", "4c", 0.0576, 0.4766, 0.3058], ["O", "4c", 0.1235, 0.6564, 0.0571], ["O", "4c", 0.1246, 0.2939, 0.0572], ["O", "4c", 0.1284, 0.6721, 0.6848], ["O", "4c", 0.1318, 0.3014, 0.6831], ["O", "4c", 0.1837, 0.9833, 0.9449]], "relaxed_in": "r²SCAN", "starting_structure": "a guess, made by putting other elements into another crystal's structure, and relaxing or resizing it with learned potentials"}, "ground_state": {"method": "r²SCAN", "program": "our DFT code", "energy_above_hull_meV_per_atom": 0, "magnetic_order": "none"}, "run_times": {"this_property": ["Our DFT code, r²SCAN single point with Bader charges (18 atoms, 144 k-points): 15 s on 16 vCPUs (AMD EPYC)."]}}